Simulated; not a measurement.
{"property": "nucleation of a metal on a surface: a small cluster", "metal": "Ti", "atoms": 2, "substrate": "TiN(111), with a full layer of F in the places of the next N", "series": ["Ti clusters on TiN(111), with a full layer of F in the places of the next N, by the number of atoms", "Clusters of 2 atoms on TiN(111), with a full layer of F in the places of the next N, by the metal", "Clusters of 2 Ti atoms, by the substrate"], "slab": "The slab was cut from the bulk crystal, with 7 atomic layers, of which 4 are Ti. The lowest 3 are held at the bulk's places. A held layer of O covers its back. Its cell has 108 atoms. The full, ordered layer is an idealised ending.", "method": "Plane-wave PAW DFT, with a dipole correction, a 3×3 k-mesh and 0.15 eV of Gaussian smearing, from which the energies are extrapolated to none. r²SCAN+rVV10 (cutoff 570 eV) chose the structures. RPBE (510 eV) and PBEsol (510 eV) relaxed those again wherever they give a value, with no wider search. All are on r²SCAN+rVV10's lattice. In the DFT code each final energy had a search for lower electronic states with collinear spins, which doesn't try every magnetic order. There is no spin–orbit, zero-point or thermal term, and no vibrations were calculated. The free atom is in each method's lowest state, which needn't be the real atom's.", "search": "The learned potentials PET-MAD-S v1.6.0 and PET-OMat-S v1.0.0 (with D3) and a third one relaxed 430 random, grown and altered starts, and any that split or came within 4.3 Å of its periodic image was dropped. r²SCAN+rVV10 at 450 eV on a 2×2 k-mesh shifted off Γ began to relax 8 of their low structures, and went on with 4, of which 2 had the full settings. A potential also chose some of the relaxations' steps, but every structure here ends on DFT's own forces (at most 0.06 eV/Å, or 0.08 in the other relaxed methods).", "definitions": "On the learned potentials most of this metal's clusters break bonds of this surface, so flat and heaped ones aren't compared. The energies are of the lowest structure that was met by relaxing clusters onto the surface, and include any reaction, so the binding against free atoms is only a lower bound. A positive binding is a gain.", "known_errors": "This method missed our own marks against measurements. In r²SCAN+rVV10, dimers' binding on metals had a median error of 47% (0.09 eV; always guessing the measured median gives 34%), too strong in 6 of 14, with the right sign in 10 of 11 changes over 0.1 eV. Lone atoms' binding, nearly all on metals, had a median error of 26% (0.53 eV; always guessing the measured median gives 15%), too strong in 21 of 26, with the right sign in 48 of 62 changes over 0.1 eV. Whether the flat cluster of six is the lower gave the observed wetting in 50 of 59 pairs, and wrongly said 'wets' in 9 and 'does not wet' in 0, while guessing that metals alone are wetted gets 50. No nitride, silica or passivated face was among these. A search of twice the effort from another seed, on 5 random pairs of this sort, ended over 0.1 eV lower for 3 of 10 structures and as much higher for 1 (by at most 0.6 eV, or 4% of that one's binding against free atoms).", "doubts": ["Some of these results are doubtful; see the notes after them."], "energies_eV": {"binding per atom, against lone adatoms": {"r²SCAN+rVV10": 0.81, "RPBE": 0.41, "PBEsol": 0.72}, "energy per atom over the bulk metal": {"r²SCAN+rVV10": 1.55, "RPBE": 1.33, "PBEsol": 1.72}, "binding per atom, against free atoms": {"r²SCAN+rVV10": 3.33, "RPBE": 3.49, "PBEsol": 4.1}}, "agreement_on_the_sign": {"binding per atom, against lone adatoms": "all 3 methods agree"}, "structures_in_r²SCAN+rVV10": {"surface_cell_ang": [[10.35, 0.0], [-5.17, 8.96]], "lowest": {"shape": "a line", "distances_between_neighbours_ang": [2.7], "each_atom's_nearest_in_the_slab_ang": ["F 1.84, F 1.99", "F 1.90, F 1.96"], "heights_over_the_clean_slab's_highest_atom_but_H_ang": [1.02, 1.03], "slab_bonds_parted": {"F–Ti": 7}, "largest_move_of_a_slab_atom_but_H_ang": 2.35, "bader_charge_e": 1.83, "atoms'_Hirshfeld_moments_muB": [0.8, 0.8], "moment_of_the_cell_muB": 1.4, "work_function_eV": 3.51, "binding_within_the_cluster_lifted_off_and_frozen_eV": 1.32, "binding_of_that_frozen_cluster_to_the_slab_eV": 5.34, "distance_to_its_periodic_image_ang": 7.6, "atoms_from_its_middle_ang": ["Ti -0.63 1.20 0.00", "Ti 0.63 -1.20 0.00"], "nearest_slab_atoms_ang": ["F -2.45 1.42 0.14", "F -0.65 -2.61 0.01", "F 0.74 0.36 1.18", "F 1.56 -3.10 -0.95", "Ti -0.29 -0.12 -2.26", "Ti -0.33 2.80 -2.26", "Ti 2.22 -1.56 -2.28", "F 1.44 2.92 -0.98", "Ti -0.39 -2.97 -2.08", "Ti -2.76 1.34 -2.02", "F -1.15 4.39 -1.02"]}}, "lone_adatom": {"binding_against_the_free_atom_eV": {"r²SCAN+rVV10": 2.52, "RPBE": 3.08, "PBEsol": 3.38}, "in_r²SCAN+rVV10": {"each_atom's_nearest_in_the_slab_ang": ["F 1.78, F 1.88, F 1.88"], "heights_over_the_clean_slab's_highest_atom_but_H_ang": [1.05], "slab_bonds_parted": {"F–Ti": 7}, "largest_move_of_a_slab_atom_but_H_ang": 2.38, "bader_charge_e": 1.55, "atoms'_Hirshfeld_moments_muB": [0.0], "moment_of_the_cell_muB": 0.0, "work_function_eV": 4.6}}, "free_atom's_unpaired_electrons": {"r²SCAN+rVV10": 4.0, "RPBE": 3.7, "PBEsol": 4.0}, "bulk_metal_cohesive_energy_eV": {"r²SCAN+rVV10": 4.88, "RPBE": 4.81, "PBEsol": 5.82}, "clean_slab_in_r²SCAN+rVV10": {"work_function_eV": 4.28}, "notes_on_the_results": {"doubts": ["On the learned potentials, bonds of the slab parted under 84% of the clusters of four that were let down on it. Such structures are many, so a lower one may well have been missed, for the lone adatom too."]}, "run_times": ["relaxations with a learned potential, and not DFT, 3 runs (109 to 110 atoms): 9 to 11 s each on one shared H100.", "search for a cluster's structures on the learned potential PET-MAD-S v1.6.0, 2 runs (109 to 110 atoms): 332 to 1,092 s each on 8 vCPUs (AMD EPYC, Intel Xeon).", "search for a cluster's structures on the learned potential PET-OMat-S v1.0.0, 2 runs (109 to 110 atoms): 231 to 530 s each on 8 vCPUs (Intel Xeon).", "r²SCAN+rVV10 points of a first look at a cluster, in the DFT code, 8 runs (109 to 110 atoms): 172 to 542 s each on 16 vCPUs (AMD EPYC, AMD EPYC 9755, Intel Xeon).", "r²SCAN+rVV10 points of a first look at a cluster (first steps chosen on PET-MAD-S v1.6.0, corrected to them), in the DFT code, 4 runs (109 to 110 atoms): 118 to 295 s each on 16 vCPUs (AMD EPYC, Intel Xeon).", "r²SCAN+rVV10 points of a first look at a cluster (first steps chosen on PET-OMat-S v1.0.0, corrected to them), in the DFT code, 4 runs (109 to 110 atoms): 131 to 259 s each on 16 vCPUs (AMD EPYC, Intel Xeon 6975P-C).", "r²SCAN+rVV10 points that relax a cluster (first steps chosen on PET-OMat-S v1.0.0, corrected to them), in the DFT code (110 atoms): 596 s on 16 vCPUs (Intel Xeon).", "r²SCAN+rVV10 points that relax a cluster (first steps chosen on PET-MAD-S v1.6.0, corrected to them), in the DFT code, 2 runs (110 atoms): 127 to 386 s each on 16 vCPUs (AMD EPYC, Intel Xeon 6975P-C).", "r²SCAN+rVV10 points that relax a cluster, with the search for lower states (first steps chosen on PET-MAD-S v1.6.0, corrected to them), in the DFT code, 3 runs (109 to 110 atoms): 1,531 to 2,306 s each on 32 vCPUs (AMD EPYC 9755, Intel Xeon).", "RPBE points that relax a cluster, with the search for lower states (first steps chosen on PET-MAD-S v1.6.0, corrected to them), in the DFT code, 2 runs (109 to 110 atoms): 528 to 1,201 s each on 32 vCPUs (AMD EPYC 9755, Intel Xeon).", "PBEsol points that relax a cluster, with the search for lower states (first steps chosen on PET-MAD-S v1.6.0, corrected to them), in the DFT code, 2 runs (109 to 110 atoms): 405 to 952 s each on 32 vCPUs (Intel Xeon).", "r²SCAN+rVV10 single points of a cluster lifted off its slab, with the search for lower states, in the DFT code (2 atoms): 375 s on 8 vCPUs (AMD EPYC 9755).", "r²SCAN+rVV10 relaxation of a clean slab (108 atoms): 663 s on 16 vCPUs (AMD EPYC).", "test of whether clusters break a slab's bonds, on the learned potential PET-MAD-S v1.6.0 (112 atoms): 375 s on 4 vCPUs (AMD EPYC).", "test of whether clusters break a slab's bonds, on the learned potential PET-OMat-S v1.0.0 (112 atoms): 307 s on 4 vCPUs (AMD EPYC).", "drawing of a cluster's random starts, 5 runs (109 to 111 atoms): 3 to 6 s each on 4 vCPUs (AMD EPYC, Intel Xeon).", "RPBE relaxation of a clean slab, 2 runs (108 atoms): 31 to 391 s each on 16 vCPUs (AMD EPYC).", "PBEsol relaxation of a clean slab, 2 runs (108 atoms): 29 to 458 s each on 16 vCPUs (AMD EPYC).", "r²SCAN+rVV10 single point of a clean slab, with the search for lower states, in the DFT code (108 atoms): 564 s on 16 vCPUs (AMD EPYC).", "r²SCAN+rVV10 states of a free atom in the DFT code (1 atoms): 54 s on 8 vCPUs (AMD EPYC).", "r²SCAN+rVV10 relaxation of a bulk metal in the DFT code (2 atoms): 18 s on 8 vCPUs (AMD EPYC).", "RPBE single point of a clean slab, with the search for lower states, in the DFT code (108 atoms): 277 s on 16 vCPUs (AMD EPYC).", "RPBE states of a free atom in the DFT code (1 atoms): 61 s on 8 vCPUs (AMD EPYC).", "RPBE relaxation of a bulk metal in the DFT code (2 atoms): 9 s on 8 vCPUs (AMD EPYC).", "PBEsol single point of a clean slab, with the search for lower states, in the DFT code (108 atoms): 286 s on 16 vCPUs (AMD EPYC).", "PBEsol states of a free atom in the DFT code (1 atoms): 69 s on 8 vCPUs (AMD EPYC).", "PBEsol relaxation of a bulk metal in the DFT code (2 atoms): 9 s on 8 vCPUs (AMD EPYC)."]}